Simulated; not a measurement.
{"material": "C2/c ZnSiO₃(110) on F-43m AlP(110)", "family": "junctions of semiconductors and insulators", "design": {"substrate": "AlP", "film": "ZnSiO3", "fit": 1}, "method": "One abrupt interface between two stoichiometric slabs in vacuum, at 0 K, with the film strained to the substrate. Indices are on the axes of each space group's standard setting. Each crystal was relaxed beforehand in r²SCAN+rVV10 in VASP. The learned potential PET-MAD ranked its faces and endings, and with D3 chose the arrangement, and but for magnetic metals and some other magnets set the film's thinning and inner displacements and each slab's far face, which DFT holds as they are. r²SCAN+rVV10 in our DFT code (PAW, 480 eV, dipole correction) relaxed up to 6 Å on each side of the interface, and the same atoms of each slab alone, for up to three pairs of endings. The values are those of the pair with the highest work of separation less the cost of its two cuts, which is the potential's less what the bare slabs gain in DFT. Band edges are those of the unstrained bulk crystals in HSE06, plus any spin–orbit shift from r²SCAN in VASP, lined up by the atoms' potentials in each slab's middle, and followed to the interface along any field there.", "check_against_measurements": {"summary": "The valence offsets were compared with published measurements on 103 pairs, whatever face was measured, and the conduction offsets on 40, many of them derived from measured gaps. They were 0.91 and 0.93 eV off (root mean square). Half of the valence offsets were within 0.38 eV, but 19 missed by over 1 eV, and the worst by 3.9 eV. Sorted afterwards, those with a face that is said to be made neutral by a partly filled plane, or with a warning of a field, did no better than predicting no change, and those with a gap of over 6 eV were about 1.2 eV off. The work and the dipole are unchecked. About a fifth of the library was added after this comparison: most of its magnets, ordered alloys and semimetals, every crystal of over 24 atoms, and those with Pr, Nd or a noble gas.", "properties": {"valence offset": {"bar": "missed, with a mean error in a change of 0.92 eV, against a bar of 0.35 and 1.76 for predicting no change", "least_change_taken_as_resolved": "0.95 eV"}, "conduction offset": {"bar": "missed, with a mean error in a change of 0.70 eV, against a bar of 0.35 and 1.42 for predicting no change", "least_change_taken_as_resolved": "0.95 eV"}}}, "known_limit": "Our DFT code often warns that a k-mesh, which is shifted off Γ, lacks the crystal's symmetry. For 107 bulk crystals with that warning, the HSE06 gaps were within 0.1 eV of VASP's. Its effect on the slabs is untested.", "warnings": ["Nothing tests how far the two crystals would react in time, or whether this interface could be grown. Other faces, endings or oxygen contents can give very different values."], "substrate": {"formula": "AlP", "space_group": "F-43m", "lattice_lengths_A": [5.464, 5.464, 5.464], "face": "(110)", "cells_in_the_ending": 1, "outer_planes_before_relaxing": "AlP, AlP at 1.9 Å", "on_the_relaxed_bare_face": "each element's outermost atom lies at a depth of 0.0 Å for P and 0.6 Å for Al", "hse06_gap_eV": 2.27, "r2scan_rvv10_gap_without_spin_orbit_coupling_eV": 1.86, "spin_orbit_coupling_included": false, "bare_ionisation_energy_eV": 6.29, "bare_electron_affinity_eV": 4.03}, "film": {"formula": "ZnSiO3", "space_group": "C2/c", "lattice_lengths_A": [9.714, 9.108, 5.284], "face": "(110)", "cells_in_the_ending": 1, "outer_planes_before_relaxing": "O, ZnO at 0.5 Å, ZnSiO at 1.2 Å, O at 1.9 Å", "on_the_relaxed_bare_face": "each element's outermost atom lies at a depth of 0.0 Å for O, 0.6 Å for Zn and 1.0 Å for Si", "note": "The lattice lengths are the unstrained crystal's, and the bare levels the strained film's.", "hse06_gap_eV": 5.55, "r2scan_rvv10_gap_without_spin_orbit_coupling_eV": 4.15, "spin_orbit_coupling_included": true, "bare_ionisation_energy_eV": 9.21, "bare_electron_affinity_eV": 3.66}, "fit": "3 cells of ZnSiO₃(110) on 5 of AlP(110), with [1-10] along [1-1-2], in 105.5 Å² and 280 atoms; the film is strained by +3.4% and +0.2% in the plane and −1.3% along its normal", "values": {"valence_offset_eV": -2.44, "conduction_offset_eV": 0.84, "work_of_separation_J_per_m2": 1.01, "shortest_distance_across_A": 1.65, "interface_dipole_eV": 0.48, "alignment": "straddling (type I), with the lower conduction edge in AlP and the higher valence edge in AlP"}, "standard_errors": {}, "definitions": {"valence_offset_eV": "The film's valence edge less the substrate's.", "conduction_offset_eV": "The film's conduction edge less the substrate's.", "work_of_separation_J_per_m2": "The energy to part the interface into two relaxed slabs, with the film still strained.", "shortest_distance_across_A": "The shortest distance between an atom of the substrate and one of the film.", "interface_dipole_eV": "How far joining raises the film's levels against the substrate's, from where a common vacuum level puts them."}, "search": ["the learned potential PET-MAD, with D3's dispersion, relaxed 32 placings, and has a work of separation of 0.96 J/m² for this one", "AlP ends, before relaxing and in one cell of its face, in AlP, AlP at 1.9 Å", "ZnSiO₃ ends, before relaxing and in one cell of its face, in O, ZnO at 0.5 Å, ZnSiO at 1.2 Å, O at 1.9 Å"], "other_endings": [], "bonding": "shortest distance across 1.65 Å (O–P, the film's atom first); contacts within 1.17 times their covalent radii and 0.7 Å of both atoms' shortest: O–P 0.9 per nm² at 1.65 Å, O–Al 3.8 per nm² at 1.75–2.01 Å, Zn–P 3.8 per nm² at 2.28–2.50 Å, Zn–Al 0.9 per nm² at 2.40 Å", "structure": {"cell_A": [[3.863, 5.464, 0.0], [-11.59, 10.927, 0.0], [0.0, 0.0, 51.2]], "symbols": "Al P Al P Al P Al P Al P Al P Al P Al P Al P Al P Al P Al P Al P Al P Al P Al P Al P Al P Al P Al P Al P Al P Al P Al P Al P Al P Al P Al P Al P Al P Al P Al P Al P Al P Al P Al P Al P Al P Al P Al P Al P Al P Al P Al P Al P Al P Al P Al P Al P Al P O Zn O O Si Zn O O O Si Si O O O Zn Si O O Zn O O Zn O O Si Zn O O O Si Si O O O Zn Si O O Zn O O Zn O O Si Zn O O O Si Si O O O Zn Si O O Zn O O Zn O O Si Zn O O O Si Si O O O Zn Si O O Zn O O Zn O O Si Zn O O O Si Si O O O Zn Si O O Zn O O Zn O O Si Zn O O O Si Si O O O Zn Si O O Zn O O Zn O O Si Zn O O O Si Si O O O Zn Si O O Zn O O Zn O O Si Zn O O O Si Si O O O Zn Si O O Zn O O Zn O O Si Zn O O O Si Si O O O Zn Si O O Zn O", "substrate_atoms": 100, "positions_from_the_learned_potential_A": [[-5.8, 13.25, 7.43], [-7.73, 12.15, 6.83], [-7.73, 10.93, 8.85], [-9.66, 9.56, 8.94], [-5.79, 13.64, 10.88], [-7.73, 12.27, 10.84], [-7.73, 10.93, 12.79], [-9.66, 9.56, 12.79], [-5.8, 13.66, 14.72], [-7.73, 12.29, 14.72], [-7.73, 10.93, 16.65], [-9.66, 9.56, 16.65], [-5.8, 13.66, 18.58], [-7.73, 12.29, 18.58], [-7.8, 10.96, 20.57], [-9.71, 9.56, 20.5], [-5.83, 13.57, 22.36], [-7.79, 12.22, 22.63], [-7.85, 10.77, 24.6], [-9.57, 9.21, 24.36], [-1.94, 7.79, 7.43], [-3.87, 6.69, 6.83], [-3.86, 5.47, 8.85], [-1.93, 9.56, 8.94], [-1.93, 8.18, 10.88], [-3.86, 6.81, 10.84], [-3.86, 5.46, 12.79], [-1.93, 9.56, 12.79], [-1.93, 8.2, 14.72], [-3.86, 6.83, 14.72], [-3.86, 5.46, 16.65], [-1.93, 9.56, 16.65], [-1.93, 8.2, 18.58], [-3.86, 6.83, 18.58], [-3.81, 5.47, 20.46], [-1.86, 9.55, 20.52], [-1.79, 8.23, 22.5], [-3.82, 7.04, 22.28], [-3.95, 5.27, 23.67], [-1.96, 9.69, 24.37], [-5.8, 7.79, 7.43], [-3.87, 12.15, 6.83], [-3.86, 10.93, 8.85], [-5.8, 9.56, 8.94], [-5.79, 8.18, 10.88], [-3.86, 12.27, 10.84], [-3.86, 10.93, 12.79], [-5.8, 9.56, 12.79], [-5.8, 8.2, 14.72], [-3.86, 12.29, 14.72], [-3.86, 10.93, 16.65], [-5.8, 9.56, 16.65], [-5.8, 8.2, 18.58], [-3.86, 12.29, 18.58], [-3.81, 10.87, 20.43], [-5.82, 9.65, 20.45], [-5.81, 8.27, 22.32], [-3.83, 12.37, 22.2], [-3.86, 11.11, 24.08], [-5.77, 9.71, 24.2], [-9.66, 13.25, 7.43], [-0.0, 1.22, 6.83], [-0.0, 0.0, 8.85], [1.93, 4.1, 8.94], [-9.66, 13.64, 10.88], [0.0, 1.34, 10.84], [0.0, 0.0, 12.79], [1.93, 4.1, 12.79], [-9.66, 13.66, 14.72], [0.0, 1.37, 14.72], [0.0, 0.0, 16.65], [1.93, 4.1, 16.65], [-9.66, 13.66, 18.58], [0.0, 1.37, 18.58], [3.82, 5.45, 20.53], [1.92, 4.04, 20.58], [1.86, 2.71, 22.58], [-0.01, 1.26, 22.53], [-7.64, 16.09, 24.33], [1.84, 3.99, 24.59], [-1.94, 2.33, 7.43], [-0.0, 6.69, 6.83], [-0.0, 5.47, 8.85], [-1.93, 4.1, 8.94], [-1.93, 2.72, 10.88], [0.0, 6.81, 10.84], [-0.0, 5.46, 12.79], [-1.93, 4.1, 12.79], [-1.93, 2.73, 14.72], [0.0, 6.83, 14.72], [-0.0, 5.46, 16.65], [-1.93, 4.1, 16.65], [-1.93, 2.73, 18.58], [-0.0, 6.83, 18.58], [0.01, 5.45, 20.55], [-1.91, 4.07, 20.51], [-1.93, 2.66, 22.43], [0.04, 6.75, 22.54], [-0.1, 5.59, 24.7], [-2.0, 4.24, 24.16], [-4.53, 4.94, 44.37], [-1.88, 9.08, 43.72], [-3.53, 7.59, 43.86], [-2.01, 2.91, 43.0], [-4.01, 6.08, 43.39], [0.49, 6.97, 42.86], [-2.76, 5.47, 42.47], [-0.95, 8.12, 42.25], [-5.31, 6.54, 42.41], [-1.73, 4.25, 42.14], [-1.41, 7.95, 40.71], [-3.05, 7.83, 40.68], [-1.97, 3.95, 40.57], [-0.57, 6.6, 40.27], [-3.33, 4.97, 39.72], [-4.32, 7.89, 39.62], [-1.02, 9.11, 39.63], [-4.51, 6.37, 39.12], [-2.29, 10.57, 38.9], [1.21, 7.16, 38.47], [-2.42, 4.46, 37.98], [-0.2, 8.34, 37.56], [-1.84, 7.08, 37.34], [-1.5, 9.81, 36.92], [-2.07, 5.56, 36.82], [-3.03, 8.5, 36.75], [-0.69, 5.01, 36.11], [0.8, 7.77, 35.84], [-3.37, 5.64, 35.82], [-5.01, 5.45, 35.77], [0.34, 7.36, 34.34], [-1.29, 7.18, 34.3], [-1.6, 10.51, 34.28], [-3.97, 7.8, 34.01], [-1.63, 4.32, 33.37], [-2.59, 7.26, 33.29], [-3.16, 3.0, 33.19], [-2.82, 5.74, 32.78], [-4.47, 4.48, 32.56], [-2.25, 8.35, 32.13], [-5.88, 5.65, 31.64], [-2.37, 2.25, 31.21], [-0.09, 6.37, 31.01], [-3.66, 3.64, 30.42], [-0.42, 4.89, 30.45], [-1.3, 7.76, 30.49], [-4.27, 6.08, 29.61], [-2.68, 8.71, 29.63], [-1.72, 5.06, 29.44], [-3.34, 4.77, 29.28], [-3.1, 8.5, 28.1], [0.48, 6.69, 28.21], [-3.64, 4.37, 27.7], [-2.12, 7.28, 27.51], [-5.09, 5.05, 26.6], [-0.7, 6.61, 27.09], [-2.88, 9.85, 27.28], [-0.7, 5.06, 26.56], [-2.76, 3.37, 26.11], [-0.12, 7.2, 25.68], [0.62, 3.11, 44.37], [-0.59, 1.8, 43.72], [1.62, 5.76, 43.86], [-8.45, 12.02, 43.0], [1.15, 4.25, 43.39], [-9.81, 10.62, 42.86], [2.39, 3.65, 42.47], [0.34, 0.83, 42.25], [-0.16, 4.72, 42.41], [-8.17, 13.35, 42.14], [-0.12, 0.66, 40.71], [2.1, 6.01, 40.68], [-8.41, 13.05, 40.57], [-7.01, 15.7, 40.27], [1.82, 3.15, 39.72], [0.83, 6.07, 39.62], [0.27, 1.83, 39.63], [0.64, 4.55, 39.12], [-1.0, 3.28, 38.9], [-9.09, 10.8, 38.47], [-8.85, 13.57, 37.98], [-10.5, 11.99, 37.56], [3.31, 5.26, 37.34], [-0.22, 2.53, 36.92], [-8.51, 14.67, 36.82], [2.12, 6.67, 36.75], [-7.13, 14.12, 36.11], [-9.5, 11.42, 35.84], [1.78, 3.82, 35.82], [0.14, 3.63, 35.77], [-9.96, 11.0, 34.34], [-7.73, 16.28, 34.3], [-0.31, 3.22, 34.28], [1.18, 5.98, 34.01], [-8.07, 13.43, 33.37], [2.56, 5.44, 33.29], [-9.6, 12.11, 33.19], [2.33, 3.92, 32.78], [0.69, 2.65, 32.56], [-0.96, 1.07, 32.13], [-0.73, 3.83, 31.64], [-8.81, 11.36, 31.21], [-10.38, 10.11, 31.05], [-10.06, 12.8, 30.58], [-6.79, 14.07, 30.53], [-0.02, 0.55, 30.48], [0.88, 4.28, 29.63], [-1.25, 1.78, 29.63], [-8.12, 14.24, 29.6], [1.89, 2.99, 29.46], [2.13, 6.77, 28.19], [-9.67, 10.41, 27.9], [1.56, 2.5, 27.93], [2.99, 5.39, 27.95], [0.15, 3.49, 27.17], [-7.25, 15.83, 27.13], [-1.39, 2.37, 27.04], [-7.4, 14.23, 26.86], [-9.0, 13.33, 26.24], [-11.05, 11.37, 25.86], [-5.82, 12.22, 44.37], [-7.03, 10.9, 43.72], [-8.68, 9.41, 43.86], [-3.3, 10.2, 43.0], [-5.29, 13.36, 43.39], [-4.66, 8.79, 42.86], [-4.05, 12.76, 42.47], [-6.1, 9.94, 42.25], [-6.6, 13.83, 42.41], [-3.02, 11.53, 42.14], [-6.56, 9.77, 40.71], [-8.2, 9.66, 40.68], [-3.25, 11.23, 40.57], [-5.72, 8.42, 40.27], [-4.62, 12.25, 39.72], [-9.47, 9.71, 39.62], [-6.17, 10.93, 39.63], [-5.8, 13.65, 39.12], [-7.44, 12.39, 38.9], [-3.94, 8.98, 38.47], [-3.7, 11.75, 37.98], [-5.35, 10.17, 37.56], [-7.0, 8.9, 37.34], [-6.66, 11.63, 36.92], [-7.22, 7.38, 36.82], [-8.19, 10.32, 36.75], [-5.85, 6.83, 36.11], [-4.35, 9.6, 35.84], [-4.66, 12.92, 35.82], [-6.3, 12.74, 35.77], [-4.81, 9.18, 34.34], [-6.44, 9.0, 34.3], [-6.75, 12.33, 34.28], [-9.12, 9.62, 34.01], [-2.92, 11.61, 33.37], [-7.74, 9.08, 33.29], [-4.45, 10.29, 33.19], [-7.97, 7.56, 32.78], [-5.75, 11.76, 32.56], [-7.4, 10.18, 32.13], [-7.17, 12.94, 31.64], [-3.66, 9.54, 31.21], [-5.29, 8.24, 30.95], [-4.96, 11.01, 30.49], [-5.55, 6.72, 30.43], [-6.47, 9.69, 30.37], [-5.4, 13.58, 29.83], [-7.55, 10.85, 29.22], [-6.88, 6.9, 29.45], [-4.65, 12.19, 29.41], [-8.05, 10.49, 27.74], [-4.72, 8.29, 28.02], [-5.13, 11.98, 27.86], [-7.26, 9.09, 27.27], [-5.81, 13.19, 26.33], [-5.88, 8.27, 26.88], [-7.88, 11.48, 26.33], [-6.09, 6.75, 26.47], [-4.0, 11.25, 26.51], [-5.22, 9.02, 25.59]], "relaxed_positions_A": [[-5.8, 13.25, 7.43], [-7.73, 12.15, 6.83], [-7.73, 10.93, 8.85], [-9.66, 9.56, 8.94], [-5.79, 13.64, 10.88], [-7.73, 12.27, 10.84], [-7.73, 10.93, 12.79], [-9.66, 9.56, 12.79], [-5.8, 13.66, 14.72], [-7.73, 12.29, 14.72], [-7.73, 10.93, 16.65], [-9.66, 9.56, 16.65], [-5.8, 13.66, 18.58], [-7.73, 12.29, 18.58], [-7.8, 10.96, 20.58], [-9.71, 9.57, 20.5], [-5.84, 13.59, 22.36], [-7.79, 12.23, 22.64], [-7.84, 10.77, 24.62], [-9.58, 9.24, 24.36], [-1.94, 7.79, 7.43], [-3.87, 6.69, 6.83], [-3.86, 5.47, 8.85], [-1.93, 9.56, 8.94], [-1.93, 8.18, 10.88], [-3.86, 6.81, 10.84], [-3.86, 5.46, 12.79], [-1.93, 9.56, 12.79], [-1.93, 8.2, 14.72], [-3.86, 6.83, 14.72], [-3.86, 5.46, 16.65], [-1.93, 9.56, 16.65], [-1.93, 8.2, 18.58], [-3.86, 6.83, 18.58], [-3.82, 5.47, 20.47], [-1.87, 9.55, 20.53], [-1.79, 8.24, 22.52], [-3.83, 7.05, 22.28], [-3.98, 5.31, 23.7], [-1.99, 9.71, 24.38], [-5.8, 7.79, 7.43], [-3.87, 12.15, 6.83], [-3.86, 10.93, 8.85], [-5.8, 9.56, 8.94], [-5.79, 8.18, 10.88], [-3.86, 12.27, 10.84], [-3.86, 10.93, 12.79], [-5.8, 9.56, 12.79], [-5.8, 8.2, 14.72], [-3.86, 12.29, 14.72], [-3.86, 10.93, 16.65], [-5.8, 9.56, 16.65], [-5.8, 8.2, 18.58], [-3.86, 12.29, 18.58], [-3.83, 10.87, 20.44], [-5.83, 9.64, 20.46], [-5.85, 8.24, 22.34], [-3.86, 12.35, 22.22], [-3.93, 11.13, 24.15], [-5.78, 9.68, 24.21], [-9.66, 13.25, 7.43], [-0.0, 1.22, 6.83], [-0.0, 0.0, 8.85], [1.93, 4.1, 8.94], [-9.66, 13.64, 10.88], [0.0, 1.34, 10.84], [0.0, 0.0, 12.79], [1.93, 4.1, 12.79], [-9.66, 13.66, 14.72], [0.0, 1.37, 14.72], [0.0, 0.0, 16.65], [1.93, 4.1, 16.65], [-9.66, 13.66, 18.58], [0.0, 1.37, 18.58], [3.82, 5.46, 20.54], [1.91, 4.04, 20.59], [1.86, 2.71, 22.6], [-0.03, 1.27, 22.55], [-7.64, 16.11, 24.37], [1.82, 3.99, 24.63], [-1.94, 2.33, 7.43], [-0.0, 6.69, 6.83], [-0.0, 5.47, 8.85], [-1.93, 4.1, 8.94], [-1.93, 2.72, 10.88], [0.0, 6.81, 10.84], [0.0, 5.46, 12.79], [-1.93, 4.1, 12.79], [-1.93, 2.73, 14.72], [0.0, 6.83, 14.72], [0.0, 5.46, 16.65], [-1.93, 4.1, 16.65], [-1.93, 2.73, 18.58], [0.0, 6.83, 18.58], [0.01, 5.46, 20.56], [-1.91, 4.07, 20.52], [-1.95, 2.68, 22.45], [0.03, 6.75, 22.56], [-0.12, 5.61, 24.74], [-2.03, 4.26, 24.18], [-4.5, 4.93, 44.39], [-1.85, 9.08, 43.73], [-3.5, 7.58, 43.87], [-1.98, 2.91, 43.01], [-3.97, 6.07, 43.41], [0.52, 6.97, 42.87], [-2.73, 5.47, 42.48], [-0.92, 8.12, 42.27], [-5.28, 6.54, 42.42], [-1.7, 4.24, 42.15], [-1.38, 7.94, 40.72], [-3.02, 7.83, 40.69], [-1.93, 3.94, 40.58], [-0.54, 6.6, 40.28], [-3.3, 4.96, 39.73], [-4.29, 7.89, 39.63], [-0.99, 9.11, 39.64], [-4.48, 6.37, 39.13], [-2.26, 10.57, 38.91], [1.24, 7.16, 38.49], [-2.38, 4.46, 37.99], [-0.16, 8.34, 37.57], [-1.81, 7.08, 37.35], [-1.47, 9.81, 36.94], [-2.04, 5.56, 36.84], [-3.0, 8.49, 36.76], [-0.66, 5.01, 36.12], [0.83, 7.77, 35.85], [-3.34, 5.64, 35.83], [-4.98, 5.45, 35.79], [0.37, 7.36, 34.35], [-1.26, 7.17, 34.31], [-1.57, 10.5, 34.29], [-3.94, 7.8, 34.02], [-1.6, 4.32, 33.38], [-2.56, 7.26, 33.3], [-3.13, 3.0, 33.2], [-2.79, 5.74, 32.79], [-4.43, 4.47, 32.57], [-2.22, 8.35, 32.15], [-5.84, 5.65, 31.65], [-2.34, 2.25, 31.23], [-0.07, 6.38, 31.05], [-3.63, 3.66, 30.47], [-0.37, 4.9, 30.47], [-1.26, 7.77, 30.5], [-4.23, 6.09, 29.64], [-2.65, 8.71, 29.65], [-1.68, 5.06, 29.46], [-3.3, 4.77, 29.31], [-3.08, 8.5, 28.13], [0.5, 6.69, 28.23], [-3.62, 4.34, 27.75], [-2.12, 7.25, 27.55], [-5.07, 5.03, 26.63], [-0.7, 6.58, 27.13], [-2.86, 9.83, 27.29], [-0.68, 5.05, 26.58], [-2.77, 3.35, 26.13], [-0.14, 7.2, 25.71], [0.66, 3.11, 44.39], [-0.56, 1.79, 43.73], [1.65, 5.76, 43.87], [-8.42, 12.01, 43.01], [1.18, 4.25, 43.41], [-9.78, 10.61, 42.87], [2.42, 3.65, 42.48], [0.37, 0.83, 42.27], [-0.13, 4.72, 42.42], [-8.14, 13.35, 42.15], [-0.09, 0.66, 40.72], [2.13, 6.01, 40.69], [-8.37, 13.05, 40.58], [-6.98, 15.7, 40.28], [1.85, 3.14, 39.73], [0.87, 6.06, 39.63], [0.3, 1.82, 39.64], [0.68, 4.54, 39.13], [-0.97, 3.28, 38.91], [-9.06, 10.8, 38.49], [-8.82, 13.56, 37.99], [-10.47, 11.98, 37.57], [3.34, 5.25, 37.35], [-0.18, 2.53, 36.94], [-8.48, 14.66, 36.84], [2.15, 6.67, 36.76], [-7.1, 14.12, 36.12], [-9.47, 11.41, 35.85], [1.81, 3.81, 35.83], [0.18, 3.63, 35.79], [-9.93, 11.0, 34.35], [-7.7, 16.28, 34.31], [-0.28, 3.22, 34.29], [1.21, 5.98, 34.02], [-8.04, 13.42, 33.38], [2.59, 5.43, 33.3], [-9.57, 12.11, 33.2], [2.36, 3.92, 32.79], [0.72, 2.65, 32.57], [-0.93, 1.07, 32.15], [-0.69, 3.83, 31.65], [-8.78, 11.36, 31.23], [-10.37, 10.12, 31.07], [-10.03, 12.81, 30.6], [-6.76, 14.07, 30.55], [0.02, 0.57, 30.47], [0.96, 4.32, 29.7], [-1.23, 1.78, 29.63], [-8.08, 14.22, 29.6], [1.91, 3.0, 29.47], [2.15, 6.76, 28.19], [-9.66, 10.43, 27.95], [1.57, 2.51, 27.95], [3.01, 5.37, 27.97], [0.21, 3.39, 26.95], [-7.22, 15.81, 27.16], [-1.37, 2.33, 27.0], [-7.33, 14.21, 26.88], [-8.93, 13.31, 26.3], [-11.03, 11.36, 25.9], [-5.78, 12.22, 44.39], [-7.0, 10.9, 43.73], [-8.65, 9.4, 43.87], [-3.27, 10.19, 43.01], [-5.26, 13.36, 43.41], [-4.63, 8.79, 42.87], [-4.02, 12.76, 42.48], [-6.07, 9.94, 42.27], [-6.57, 13.82, 42.42], [-2.99, 11.53, 42.15], [-6.53, 9.76, 40.72], [-8.17, 9.65, 40.69], [-3.22, 11.23, 40.58], [-5.69, 8.42, 40.28], [-4.58, 12.25, 39.73], [-9.44, 9.71, 39.63], [-6.14, 10.93, 39.64], [-5.76, 13.65, 39.13], [-7.41, 12.39, 38.91], [-3.91, 8.98, 38.49], [-3.67, 11.74, 37.99], [-5.31, 10.16, 37.57], [-6.96, 8.9, 37.35], [-6.62, 11.63, 36.94], [-7.19, 7.38, 36.84], [-8.15, 10.31, 36.76], [-5.81, 6.83, 36.12], [-4.32, 9.59, 35.85], [-4.63, 12.92, 35.83], [-6.26, 12.74, 35.79], [-4.78, 9.18, 34.35], [-6.41, 8.99, 34.31], [-6.72, 12.32, 34.29], [-9.09, 9.62, 34.02], [-2.89, 11.6, 33.38], [-7.71, 9.08, 33.3], [-4.42, 10.29, 33.2], [-7.94, 7.56, 32.79], [-5.72, 11.76, 32.57], [-7.37, 10.17, 32.15], [-7.13, 12.94, 31.65], [-3.62, 9.54, 31.23], [-5.25, 8.24, 30.98], [-4.93, 11.02, 30.55], [-5.52, 6.73, 30.44], [-6.43, 9.68, 30.38], [-5.35, 13.59, 29.89], [-7.53, 10.83, 29.26], [-6.85, 6.89, 29.48], [-4.62, 12.19, 29.45], [-8.03, 10.48, 27.76], [-4.72, 8.35, 28.08], [-5.13, 11.97, 27.93], [-7.26, 9.07, 27.3], [-5.71, 13.16, 26.27], [-5.85, 8.27, 26.92], [-7.87, 11.45, 26.36], [-6.02, 6.73, 26.58], [-3.97, 11.29, 26.54], [-5.22, 8.98, 25.59]], "largest_force_eV_per_A": 0.074}, "run_times": ["structure search with the learned potential PET-MAD and D3 (280 atoms): 1,382 s on 16 vCPUs (AMD EPYC).", "r²SCAN+rVV10 potentials and edges of a bulk crystal in our DFT code, 2 runs (2 to 20 atoms): 7 to 12 s each on 16 vCPUs (AMD EPYC).", "HSE06 band edges of a bulk crystal in our DFT code, 2 runs (2 to 20 atoms): 4 to 13 s each on 16 vCPUs (AMD EPYC).", "r²SCAN+rVV10 relaxation of a slab in our DFT code, 3 runs (100 to 280 atoms): 60 to 1,888 s each on 16 vCPUs (AMD EPYC).", "r²SCAN+rVV10 single point of a slab in our DFT code, 3 runs (100 to 280 atoms): 39 to 311 s each on 16 vCPUs (AMD EPYC)."]}